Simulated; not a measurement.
{"property": "segregation of a dopant, solute or vacancy to a planar fault", "host": "ZnTe", "host_structure": "zinc-blende", "fault": "coherent twin boundary on (1 1 1)", "guest": "interstitial H, at a charge of +1", "series": ["Interstitials at the coherent twin boundary on (1 1 1) in zinc-blende ZnTe"], "definition": "A segregation energy is that of the cell with the guest at a site, less that with it at the reference, 7.0 Å from the fault's middle. A negative one means that the fault binds the guest. The twin is a rotated one, which keeps the crystal's polarity. The cell has a uniform background of opposite charge, and no free carriers. The record is for this charge alone, which needn't be the stable one. The fault is polar: in r²SCAN an electron's potential energy steps by −0.009 eV across it, as the height rises towards the cation face. So a positive guest lies 0.009 eV higher anywhere above the fault, until free carriers screen the step. Its energies are shifted to count from the crystal on the other side, with the repeated cell's own field taken out. Every method takes r²SCAN's step, so they agree more than they otherwise would.", "method": "r²SCAN, with plane waves and PAW, in a fixed periodic cell of 240 sites, in which the faults lie 18 Å apart and the guest 15.0 Å from its images. The learned potential PET-MAD, which knows no charge, relaxed 25 starts, in the empty spheres and bonds near the fault and far from it. r²SCAN relaxed every atom from 16 starts, among them the potential's lowest forms, shaken and without symmetry. The plane waves faded out smoothly about a cutoff of 510 eV, with Gaussian smearing of 0.01 eV, and energies are taken to zero width. The k-mesh was 2×2×1, shifted off Γ. The DFT code's search for lower electronic states ran on each final structure, and included magnetic ones. HSE06 and PBEsol repeated the main sites as single points on r²SCAN's structures, at 480 and 480 eV. The structures were scaled by 0.992 for PBEsol, which brings the pure host to that functional's own volume. There is no spin–orbit coupling, and no vibration or temperature. Neighbours are listed out to 3.23 Å, or to 1.22 times the nearest one's distance if that is more.", "known_errors": "No segregation energy has been checked against a measurement. Wider or longer cells moved ten guests' energies by 0.003 eV (3%) on average, and at most by 0.019. A search with about three times the starts, and harder shakes, changed one of 32 cases drawn at random by over 0.01 eV: an interstitial H, by 0.08. None of those guests had a lone pair.", "segregation_energy_on_the_lowest_site_found_in_the_fault's_own_layers_eV": {"r2SCAN": -0.022, "HSE06": -0.017, "PBEsol": -0.025}, "agreement": "The methods agree on the sign. They span 0.008, or 38% of their mean size.", "sites": [{"height_ang": 0.03, "segregation_energy_eV": {"r2SCAN": -0.022, "HSE06": -0.017, "PBEsol": -0.025}, "r2SCAN": {"neighbours_ang": "1 Te at 1.687, 1 Zn at 2.012", "bader_charge_e": -0.24, "gap_on_a_mesh_that_misses_the_band_edges_eV": 1.72}}, {"height_ang": 0.5, "segregation_energy_eV": {"r2SCAN": 0.243}, "r2SCAN": {"neighbours_ang": "1 Te at 1.662, 1 Zn at 2.784, 2 Zn at 2.962, 2 Te at 3.078", "bader_charge_e": -0.18, "gap_on_a_mesh_that_misses_the_band_edges_eV": 1.73}}, {"height_ang": 1.74, "segregation_energy_eV": {"r2SCAN": 0.014}, "r2SCAN": {"neighbours_ang": "1 Te at 1.681, 1 Zn at 2.021", "bader_charge_e": -0.24, "gap_on_a_mesh_that_misses_the_band_edges_eV": 1.68}}, {"height_ang": -1.78, "segregation_energy_eV": {"r2SCAN": -0.003}, "r2SCAN": {"neighbours_ang": "1 Te at 1.685, 1 Zn at 2.009", "bader_charge_e": -0.25, "gap_on_a_mesh_that_misses_the_band_edges_eV": 1.71}}, {"height_ang": -3.51, "segregation_energy_eV": {"r2SCAN": 0.006}, "r2SCAN": {"neighbours_ang": "1 Te at 1.684, 1 Zn at 2.010", "bader_charge_e": -0.24, "gap_on_a_mesh_that_misses_the_band_edges_eV": 1.76}}, {"height_ang": 3.56, "segregation_energy_eV": {"r2SCAN": 0.004}, "r2SCAN": {"neighbours_ang": "1 Te at 1.683, 1 Zn at 2.041", "bader_charge_e": -0.24, "gap_on_a_mesh_that_misses_the_band_edges_eV": 1.78}}, {"height_ang": -5.31, "segregation_energy_eV": {"r2SCAN": 0.006}, "r2SCAN": {"neighbours_ang": "1 Te at 1.684, 1 Zn at 2.009", "bader_charge_e": -0.24, "gap_on_a_mesh_that_misses_the_band_edges_eV": 1.72}}, {"height_ang": -6.44, "segregation_energy_eV": {"r2SCAN": 0.322}, "r2SCAN": {"neighbours_ang": "1 Te at 1.661, 1 Zn at 2.812, 1 Zn at 2.882, 1 Zn at 2.887, 1 Te at 2.981, 1 Te at 3.056, 1 Te at 3.062", "bader_charge_e": -0.17, "gap_on_a_mesh_that_misses_the_band_edges_eV": 1.73}}, {"height_ang": -7.04, "role": "the reference", "stands_at_eV": 0.0, "r2SCAN": {"neighbours_ang": "1 Te at 1.685, 1 Zn at 2.009", "bader_charge_e": -0.24, "gap_on_a_mesh_that_misses_the_band_edges_eV": 1.75}}, {"height_ang": 8.82, "segregation_energy_eV": {"r2SCAN": 0.016}, "r2SCAN": {"neighbours_ang": "1 Te at 1.685, 1 Zn at 2.009", "bader_charge_e": -0.24, "gap_on_a_mesh_that_misses_the_band_edges_eV": 1.74}}], "clean_fault_r2SCAN": {"energy_mJ_per_m2": 10.8, "expansion_along_the_normal_ang": 0.017, "volume_for_each_site_ang3": 28.6}, "perfect_crystal_r2SCAN": {"space_group": "F-43m (216)", "unstrained_cell_to_which_the_indices_refer": {"a_ang": 6.114, "b_ang": 6.114, "c_ang": 6.114, "alpha": 90.0, "beta": 90.0, "gamma": 90.0}, "bulk_modulus_at_fixed_shape_and_sites_GPa": 50, "unstrained_gap_eV": 1.8}, "structures_r2SCAN": {"about": "The atoms are those nearest the guest, in Å from it, with z along the fault's normal.", "cell_ang": [[12.97, -7.488, 0.0], [0.0, 14.977, 0.0], [0.0, 0.0, 35.335]], "at_a_height_of_0.03_ang": ["H 0.000 0.000 0.000", "Te 0.000 0.000 1.687", "Zn 0.000 -0.001 -2.012", "Te 2.218 1.280 -2.289", "Te -2.219 1.280 -2.289", "Te 0.000 -2.563 -2.289", "Zn 2.300 1.327 2.264", "Zn 0.000 -2.656 2.264", "Zn -2.300 1.327 2.264", "Te 2.162 3.761 1.294", "Te 4.339 -0.009 1.294", "Te -4.339 -0.009 1.294", "Te -2.162 3.761 1.294", "Te -2.176 -3.754 1.294", "Te 2.177 -3.754 1.294", "Zn 2.153 3.782 -1.364", "Zn -2.153 3.782 -1.364", "Zn 4.353 -0.027 -1.364", "Zn -2.200 -3.757 -1.363", "Zn 2.199 -3.757 -1.363", "Zn -4.353 -0.027 -1.364"], "at_the_reference": ["H 0.000 0.000 0.000", "Te 0.000 0.000 1.685", "Zn 0.000 0.000 -2.009", "Te 0.000 -2.561 -2.278", "Te -2.218 1.281 -2.278", "Te 2.219 1.281 -2.278", "Zn -2.299 -1.327 2.262", "Zn 2.300 -1.327 2.262", "Zn 0.000 2.655 2.261", "Te -2.163 -3.759 1.291", "Te 2.164 -3.759 1.291", "Te -4.337 0.007 1.291", "Te 2.175 3.754 1.290", "Te 4.338 0.007 1.291", "Te -2.174 3.754 1.291", "Zn -2.205 -3.751 -1.358", "Zn 2.205 -3.751 -1.358", "Zn -4.351 -0.034 -1.358", "Zn 2.147 3.786 -1.358", "Zn 4.352 -0.034 -1.358", "Zn -2.146 3.786 -1.358"]}, "run_times": ["r²SCAN relaxation of the perfect crystal, in the DFT code (2 atoms): 9 s on 8 vCPUs (AMD EPYC).", "r²SCAN relaxation of a fault, with single points of it and of the perfect crystal, in the DFT code, 2 runs (20 to 40 atoms): 104 to 826 s each on 16 vCPUs (Intel Xeon).", "a search of a guest's sites and forms on the learned potential PET-MAD (240 atoms): 216 s on 16 vCPUs (AMD EPYC).", "r²SCAN runs of the wide cell without a guest, in the DFT code, 2 runs (240 atoms): 90 to 395 s each on 16 vCPUs (AMD EPYC).", "r²SCAN relaxation and single point of a guest at one site, in the DFT code, 16 runs (241 atoms): 625 to 3,170 s each on 32 vCPUs (AMD EPYC, Intel Xeon).", "HSE06 single points on r²SCAN's structures, in the DFT code (241 atoms): 10,897 s on 32 vCPUs (Intel Xeon).", "PBEsol search for the perfect crystal's volume, in the DFT code (2 atoms): 5 s on 8 vCPUs (AMD EPYC).", "PBEsol single points on r²SCAN's structures, in the DFT code (241 atoms): 206 s on 32 vCPUs (AMD EPYC).", "PBEsol single points on r²SCAN's structures, in the DFT code (241 atoms): 2,497 s on 16 vCPUs (Intel Xeon)."]}